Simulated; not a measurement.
{"series": "Reactions of C6H5NH2, by its H–NHC6H5, at models of a dielectric's sites", "what_changes": "the site", "about": "These values are gathered from the members' own records, and the series may have further members that aren't given here. A pair of members is compared in the methods that have both. The methods disagree on it if two put it in opposite orders, each by more than any stated margin, and it's otherwise too close to tell if one is within that margin. Signs are counted likewise. A percentage is null where the mean size is within the margin. Agreement between methods doesn't show that they're right.", "quantities": [{"quantity": "the reaction's enthalpy at 298 K, in kJ/mol", "methods_and_checks": ["Single points in def2-TZVPD in PySCF, on ωB97X-D3(BJ) structures (or in a few cases ωB97X-V's) that the learned potential OrbMol-v2 proposed, with harmonic thermal terms. Each is one reaction of free molecules in the gas, which was listed by rule, and the pair may react faster in another way. Against measurements on small molecules, ωB97M-V missed three of our five marks. Its reaction enthalpies are off by 7 kJ/mol on average (8%) in 27 cases with no transition metal, which passed, and by 20 (24%) in 14 with one, which missed. Its 16 rates of abstraction are off threefold on average, which passed. Its 12 other rates are off twentyfold, and their changes between like cases by 106%, which missed. The worst are its only two of transition metals: Ti(NMe2)4 with NH3 is ten million times too slow, for no known reason, and Fe(CO)4 with H2, which changes spin, 20,000 times too fast. Its 20 activation energies are off by 7 kJ/mol (42%), which missed. In that order CCSD(T), which lacks that Ti case, is off by 6%, 16%, elevenfold, eightfold and 21%. Four more cases have no calculated rate. Nearly all the rates are of silanes and germanes, and none is of Mo, W, Ru, Rh or Ir, nor of an exchange between centres, a silylation, an addition to an oxo or a transfer of O. The second reactant is a small molecule that stands for one site of a surface, and its other groups only cap the bonds that would go on into the solid. It's free in the gas, so it lacks the solid's stiffness, crowding and neighbouring sites, and a cap that bends round and binds can set a value or a trend. Each molecule is taken as a monomer, though some dimerise, as many of Al's do. No site's model was checked against a measurement on a surface. So a small difference between two sites may be chance."], "members": [{"member": "a carbosilane ring of two Si (a low-k SiOCH, as cyclo[CH2SiH2CH2SiH2]), at its Si–C: C6H5NH2 + cyclo[CH2SiH2CH2SiH2] → C6H5NHSiH2CH2SiH2CH3", "ωB97M-V": -142.1, "PW6B95-D3(BJ)": -135.2, "PBE0-D3(BJ)": -138.4, "r²SCAN-D4": -141.2}, {"member": "a chloride (silica, as SiCl(OSiH3)3), at its Si–Cl: C6H5NH2 + SiCl(OSiH3)3 → HCl + Si(OSiH3)3(NHC6H5)", "ωB97M-V": 20.3, "PW6B95-D3(BJ)": 19.6, "PBE0-D3(BJ)": 22.6, "r²SCAN-D4": 24.1}, {"member": "a fluoride (silica, as SiF(OSiH3)3), at its Si–F: C6H5NH2 + SiF(OSiH3)3 → HF + Si(OSiH3)3(NHC6H5)", "ωB97M-V": 72.9, "PW6B95-D3(BJ)": 73.0, "PBE0-D3(BJ)": 69.0, "r²SCAN-D4": 78.4}, {"member": "a hydride (silica, as SiH(OSiH3)3), at its Si–H: C6H5NH2 + SiH(OSiH3)3 → H2 + Si(OSiH3)3(NHC6H5)", "ωB97M-V": -72.7, "PW6B95-D3(BJ)": -71.8, "PBE0-D3(BJ)": -68.7, "r²SCAN-D4": -76.1}, {"member": "a hydride on nitride (silicon nitride, as SiH(NH2)3), at its Si–H: C6H5NH2 + SiH(NH2)3 → H2 + Si(NH2)3(NHC6H5)", "ωB97M-V": -67.9, "PW6B95-D3(BJ)": -65.7, "PBE0-D3(BJ)": -64.1, "r²SCAN-D4": -71.0}, {"member": "a lone silanol (silica, as Si(OH)(OSiH3)3), at its Si–OH: C6H5NH2 + Si(OH)(OSiH3)3 → H2O + Si(OSiH3)3(NHC6H5)", "ωB97M-V": 34.1, "PW6B95-D3(BJ)": 31.8, "PBE0-D3(BJ)": 31.0, "r²SCAN-D4": 37.8}, {"member": "a methoxy group (silica, as Si(OCH3)(OSiH3)3), at its C–OSi(OSiH3)3: C6H5NH2 + Si(OCH3)(OSiH3)3 → Si(OH)(OSiH3)3 + C6H5NHCH3", "ωB97M-V": -24.0, "PW6B95-D3(BJ)": -23.6, "PBE0-D3(BJ)": -26.2, "r²SCAN-D4": -24.5}, {"member": "a methoxy group (silica, as Si(OCH3)(OSiH3)3), at its Si–OCH3: C6H5NH2 + Si(OCH3)(OSiH3)3 → CH3OH + Si(OSiH3)3(NHC6H5)", "ωB97M-V": 39.7, "PW6B95-D3(BJ)": 36.5, "PBE0-D3(BJ)": 35.8, "r²SCAN-D4": 42.5}, {"member": "a methyl (a low-k SiOCH, as Si(CH3)(OSiH3)3), at its Si–CH3: C6H5NH2 + Si(CH3)(OSiH3)3 → CH4 + Si(OSiH3)3(NHC6H5)", "ωB97M-V": -70.7, "PW6B95-D3(BJ)": -73.1, "PBE0-D3(BJ)": -67.7, "r²SCAN-D4": -72.0}, {"member": "a silanone, which is an Si=O (silica, as Si(O)(OSiH3)2), at its Si–O: C6H5NH2 + Si(O)(OSiH3)2 → Si(OH)(OSiH3)2(NHC6H5)", "note": "Its own record has doubts.", "ωB97M-V": -263.2, "PW6B95-D3(BJ)": -261.1, "PBE0-D3(BJ)": -266.0, "r²SCAN-D4": -258.4}, {"member": "a silazane ring of two Si (silicon nitride, as cyclo[NHSiH2NHSiH2]), at its Si–N: C6H5NH2 + cyclo[NHSiH2NHSiH2] → C6H5NHSiH2NHSiH2NH2", "note": "Its own record has doubts.", "ωB97M-V": -102.4, "PW6B95-D3(BJ)": -94.7, "PBE0-D3(BJ)": -101.9, "r²SCAN-D4": -102.9}, {"member": "a siloxane ring of four Si (silica, as cyclo[OSiH2OSiH2OSiH2OSiH2]), at its Si–O: C6H5NH2 + cyclo[OSiH2OSiH2OSiH2OSiH2] → C6H5NHSiH2OSiH2OSiH2OSiH2OH", "ωB97M-V": 18.8, "PW6B95-D3(BJ)": 17.3, "PBE0-D3(BJ)": 15.3, "r²SCAN-D4": 21.3}, {"member": "a siloxane ring of three Si (silica, as cyclo[OSiH2OSiH2OSiH2]), at its Si–O: C6H5NH2 + cyclo[OSiH2OSiH2OSiH2] → C6H5NHSiH2OSiH2OSiH2OH", "ωB97M-V": 6.8, "PW6B95-D3(BJ)": 6.2, "PBE0-D3(BJ)": 2.4, "r²SCAN-D4": 6.9}, {"member": "a siloxane ring of two Si (silica, as cyclo[OSiH2OSiH2]), at its Si–O: C6H5NH2 + cyclo[OSiH2OSiH2] → C6H5NHSiH2OSiH2OH", "ωB97M-V": -96.2, "PW6B95-D3(BJ)": -91.5, "PBE0-D3(BJ)": -98.6, "r²SCAN-D4": -96.5}, {"member": "an amino group (silicon nitride, as Si(NH2)4), at its Si–NH2: C6H5NH2 + Si(NH2)4 → NH3 + Si(NH2)3(NHC6H5)", "ωB97M-V": -3.6, "PW6B95-D3(BJ)": -4.2, "PBE0-D3(BJ)": -5.0, "r²SCAN-D4": -3.6}, {"member": "an amino group on oxide (silicon oxynitride, as Si(NH2)(OSiH3)3), at its Si–NH2: C6H5NH2 + Si(NH2)(OSiH3)3 → NH3 + Si(OSiH3)3(NHC6H5)", "ωB97M-V": -8.5, "PW6B95-D3(BJ)": -11.6, "PBE0-D3(BJ)": -8.9, "r²SCAN-D4": -7.7}, {"member": "an oxygen vacancy, which is an Si–Si bond (silica, as Si(OH)3(Si(OH)3)), at its Si–Si(OH)3: C6H5NH2 + Si(OH)3(Si(OH)3) → SiH(OH)3 + Si(OH)3(NHC6H5)", "note": "Its own record has doubts.", "ωB97M-V": -99.0, "PW6B95-D3(BJ)": -91.4, "PBE0-D3(BJ)": -83.5, "r²SCAN-D4": -92.5}], "agreement": {"margin": 4.0, "all methods": {"on_each_member's_sign": {"agree": 15, "disagree": 0, "too_close_to_tell": 2}, "on_each_pair's_order": {"agree": 129, "disagree": 0, "too_close_to_tell": 7}}, "PW6B95-D3(BJ) against ωB97M-V": {"on_each_member's_sign": {"agree": 16, "disagree": 0, "too_close_to_tell": 1}, "on_each_pair's_order": {"agree": 130, "disagree": 0, "too_close_to_tell": 6}, "mean_difference": 1.07, "mean_absolute_difference_as_percent_of_the_mean_size": 4.1, "mean_absolute_difference_in_changes_between_members_as_percent_of_their_mean_size": 4.5}, "PBE0-D3(BJ) against ωB97M-V": {"on_each_member's_sign": {"agree": 15, "disagree": 0, "too_close_to_tell": 2}, "on_each_pair's_order": {"agree": 129, "disagree": 0, "too_close_to_tell": 7}, "mean_difference": 0.282, "mean_absolute_difference_as_percent_of_the_mean_size": 5.3, "mean_absolute_difference_in_changes_between_members_as_percent_of_their_mean_size": 5.5}, "r²SCAN-D4 against ωB97M-V": {"on_each_member's_sign": {"agree": 16, "disagree": 0, "too_close_to_tell": 1}, "on_each_pair's_order": {"agree": 131, "disagree": 0, "too_close_to_tell": 5}, "mean_difference": 1.31, "mean_absolute_difference_as_percent_of_the_mean_size": 3.5, "mean_absolute_difference_in_changes_between_members_as_percent_of_their_mean_size": 3.7}}}, {"quantity": "the enthalpy of the fastest path's highest saddle over the free reactants at 298 K, in kJ/mol", "methods_and_checks": ["Single points in def2-TZVPD in PySCF, on ωB97X-D3(BJ) structures (or in a few cases ωB97X-V's) that the learned potential OrbMol-v2 proposed, with harmonic thermal terms. Each is one reaction of free molecules in the gas, which was listed by rule, and the pair may react faster in another way. Against measurements on small molecules, ωB97M-V missed three of our five marks. Its reaction enthalpies are off by 7 kJ/mol on average (8%) in 27 cases with no transition metal, which passed, and by 20 (24%) in 14 with one, which missed. Its 16 rates of abstraction are off threefold on average, which passed. Its 12 other rates are off twentyfold, and their changes between like cases by 106%, which missed. The worst are its only two of transition metals: Ti(NMe2)4 with NH3 is ten million times too slow, for no known reason, and Fe(CO)4 with H2, which changes spin, 20,000 times too fast. Its 20 activation energies are off by 7 kJ/mol (42%), which missed. In that order CCSD(T), which lacks that Ti case, is off by 6%, 16%, elevenfold, eightfold and 21%. Four more cases have no calculated rate. Nearly all the rates are of silanes and germanes, and none is of Mo, W, Ru, Rh or Ir, nor of an exchange between centres, a silylation, an addition to an oxo or a transfer of O. The second reactant is a small molecule that stands for one site of a surface, and its other groups only cap the bonds that would go on into the solid. It's free in the gas, so it lacks the solid's stiffness, crowding and neighbouring sites, and a cap that bends round and binds can set a value or a trend. Each molecule is taken as a monomer, though some dimerise, as many of Al's do. No site's model was checked against a measurement on a surface. So a small difference between two sites may be chance."], "members": [{"member": "a carbosilane ring of two Si (a low-k SiOCH, as cyclo[CH2SiH2CH2SiH2]), at its Si–C: C6H5NH2 + cyclo[CH2SiH2CH2SiH2] → C6H5NHSiH2CH2SiH2CH3", "ωB97M-V": 135.4, "PW6B95-D3(BJ)": 139.6, "PBE0-D3(BJ)": 131.2, "r²SCAN-D4": 134.6}, {"member": "a chloride (silica, as SiCl(OSiH3)3), at its Si–Cl: C6H5NH2 + SiCl(OSiH3)3 → HCl + Si(OSiH3)3(NHC6H5)", "ωB97M-V": 33.4, "PW6B95-D3(BJ)": 35.2, "PBE0-D3(BJ)": 34.6, "r²SCAN-D4": 39.8}, {"member": "a fluoride (silica, as SiF(OSiH3)3), at its Si–F: C6H5NH2 + SiF(OSiH3)3 → HF + Si(OSiH3)3(NHC6H5)", "ωB97M-V": 85.8, "PW6B95-D3(BJ)": 90.2, "PBE0-D3(BJ)": 89.3, "r²SCAN-D4": 91.5}, {"member": "a hydride (silica, as SiH(OSiH3)3), at its Si–H: C6H5NH2 + SiH(OSiH3)3 → H2 + Si(OSiH3)3(NHC6H5)", "ωB97M-V": 138.4, "PW6B95-D3(BJ)": 139.7, "PBE0-D3(BJ)": 128.5, "r²SCAN-D4": 134.8}, {"member": "a hydride on nitride (silicon nitride, as SiH(NH2)3), at its Si–H: C6H5NH2 + SiH(NH2)3 → H2 + Si(NH2)3(NHC6H5)", "ωB97M-V": 135.8, "PW6B95-D3(BJ)": 137.9, "PBE0-D3(BJ)": 124.8, "r²SCAN-D4": 124.9}, {"member": "a lone silanol (silica, as Si(OH)(OSiH3)3), at its Si–OH: C6H5NH2 + Si(OH)(OSiH3)3 → H2O + Si(OSiH3)3(NHC6H5)", "ωB97M-V": 107.3, "PW6B95-D3(BJ)": 110.3, "PBE0-D3(BJ)": 102.2, "r²SCAN-D4": 105.4}, {"member": "a methoxy group (silica, as Si(OCH3)(OSiH3)3), at its C–OSi(OSiH3)3: C6H5NH2 + Si(OCH3)(OSiH3)3 → Si(OH)(OSiH3)3 + C6H5NHCH3", "ωB97M-V": 270.0, "PW6B95-D3(BJ)": 263.1, "PBE0-D3(BJ)": 263.2, "r²SCAN-D4": 242.8}, {"member": "a methoxy group (silica, as Si(OCH3)(OSiH3)3), at its Si–OCH3: C6H5NH2 + Si(OCH3)(OSiH3)3 → CH3OH + Si(OSiH3)3(NHC6H5)", "note": "The highest saddle is also held by another of the model's groups (O–Si 1.95 Å, order 0.49). Unless that is a neighbouring group of the site itself, a surface may not offer it, so the saddle may lie too low.", "ωB97M-V": 117.8, "PW6B95-D3(BJ)": 117.2, "PBE0-D3(BJ)": 119.6, "r²SCAN-D4": 125.8}, {"member": "a methyl (a low-k SiOCH, as Si(CH3)(OSiH3)3), at its Si–CH3: C6H5NH2 + Si(CH3)(OSiH3)3 → CH4 + Si(OSiH3)3(NHC6H5)", "ωB97M-V": 199.0, "PW6B95-D3(BJ)": 200.8, "PBE0-D3(BJ)": 191.6, "r²SCAN-D4": 191.0}, {"member": "a silanone, which is an Si=O (silica, as Si(O)(OSiH3)2), at its Si–O: C6H5NH2 + Si(O)(OSiH3)2 → Si(OH)(OSiH3)2(NHC6H5)", "note": "Its own record has doubts.", "ωB97M-V": -89.9, "PW6B95-D3(BJ)": -86.8, "PBE0-D3(BJ)": -98.1, "r²SCAN-D4": -92.9}, {"member": "a silazane ring of two Si (silicon nitride, as cyclo[NHSiH2NHSiH2]), at its Si–N: C6H5NH2 + cyclo[NHSiH2NHSiH2] → C6H5NHSiH2NHSiH2NH2", "note": "Its own record has doubts.", "ωB97M-V": 64.4, "PW6B95-D3(BJ)": 66.9, "PBE0-D3(BJ)": 53.1, "r²SCAN-D4": 54.2}, {"member": "a siloxane ring of four Si (silica, as cyclo[OSiH2OSiH2OSiH2OSiH2]), at its Si–O: C6H5NH2 + cyclo[OSiH2OSiH2OSiH2OSiH2] → C6H5NHSiH2OSiH2OSiH2OSiH2OH", "ωB97M-V": 118.5, "PW6B95-D3(BJ)": 122.0, "PBE0-D3(BJ)": 115.6, "r²SCAN-D4": 119.4}, {"member": "a siloxane ring of three Si (silica, as cyclo[OSiH2OSiH2OSiH2]), at its Si–O: C6H5NH2 + cyclo[OSiH2OSiH2OSiH2] → C6H5NHSiH2OSiH2OSiH2OH", "ωB97M-V": 114.4, "PW6B95-D3(BJ)": 119.6, "PBE0-D3(BJ)": 109.1, "r²SCAN-D4": 112.1}, {"member": "a siloxane ring of two Si (silica, as cyclo[OSiH2OSiH2]), at its Si–O: C6H5NH2 + cyclo[OSiH2OSiH2] → C6H5NHSiH2OSiH2OH", "ωB97M-V": 41.2, "PW6B95-D3(BJ)": 45.8, "PBE0-D3(BJ)": 37.0, "r²SCAN-D4": 39.1}, {"member": "an amino group (silicon nitride, as Si(NH2)4), at its Si–NH2: C6H5NH2 + Si(NH2)4 → NH3 + Si(NH2)3(NHC6H5)", "ωB97M-V": 112.9, "PW6B95-D3(BJ)": 111.9, "PBE0-D3(BJ)": 100.5, "r²SCAN-D4": 100.1}, {"member": "an amino group on oxide (silicon oxynitride, as Si(NH2)(OSiH3)3), at its Si–NH2: C6H5NH2 + Si(NH2)(OSiH3)3 → NH3 + Si(OSiH3)3(NHC6H5)", "ωB97M-V": 106.8, "PW6B95-D3(BJ)": 105.2, "PBE0-D3(BJ)": 96.7, "r²SCAN-D4": 100.4}], "agreement": {"margin": 4.0, "all methods": {"on_each_member's_sign": {"agree": 16, "disagree": 0}, "on_each_pair's_order": {"agree": 108, "disagree": 2, "too_close_to_tell": 10}}, "PW6B95-D3(BJ) against ωB97M-V": {"on_each_member's_sign": {"agree": 16, "disagree": 0}, "on_each_pair's_order": {"agree": 111, "disagree": 0, "too_close_to_tell": 9}, "mean_difference": 1.71, "mean_absolute_difference_as_percent_of_the_mean_size": 2.5, "mean_absolute_difference_in_changes_between_members_as_percent_of_their_mean_size": 4.0}, "PBE0-D3(BJ) against ωB97M-V": {"on_each_member's_sign": {"agree": 16, "disagree": 0}, "on_each_pair's_order": {"agree": 110, "disagree": 0, "too_close_to_tell": 10}, "mean_difference": -5.77, "mean_absolute_difference_as_percent_of_the_mean_size": 5.6, "mean_absolute_difference_in_changes_between_members_as_percent_of_their_mean_size": 7.0}, "r²SCAN-D4 against ωB97M-V": {"on_each_member's_sign": {"agree": 16, "disagree": 0}, "on_each_pair's_order": {"agree": 109, "disagree": 1, "too_close_to_tell": 10}, "mean_difference": -4.26, "mean_absolute_difference_as_percent_of_the_mean_size": 5.9, "mean_absolute_difference_in_changes_between_members_as_percent_of_their_mean_size": 11.7}}}]}